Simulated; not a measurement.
{"reaction": "Rh(MeCp) + H2 → RhH2(MeCp)", "what": "Oxidative addition in the gas: the metal inserts into the H–H bond of H2.", "abbreviations": {"MeCp": "methylcyclopentadienyl, C6H7"}, "about": "One reaction of two uncharged molecules in the gas. The first is a precursor for atomic layer or chemical vapour deposition, a fragment of one or the product of its earlier exchanges, and the other a co-reactant, etchant, by-product or radical that it may meet. Such reactions run where doses overlap, and are only analogues of those on a surface. The reaction was listed by rule, so the same pair may react faster in another way, and its molecules may never have been made. Each is taken as a monomer, though some, such as BH3 and many of Al's, dimerise. Formulas show which atoms are joined, and no multiple bonds.", "method": {"program": "PySCF 2.15.1, in Gaussian basis sets with density fitting. Elements beyond Kr have scalar-relativistic core potentials, and lighter ones no relativity.", "search": "The learned potential OrbMol-v2 searched each molecule's shapes, conformers and spins. It sought the path from random guesses with the bonds half made, and by drawing the free molecules together, and followed each saddle down on both sides. Isomers of one complex are taken to interconvert freely.", "structures": "The lowest few forms of each molecule and the lowest path's saddles were relaxed in ωB97X-D3(BJ), in def2-TZVP with def2-SVP on C and H. So were that path's intermediates, and the reactants' complex and the deepest one where the potential binds them by over 34 kJ/mol, in one whole spin. That functional also gave the harmonic vibrations (by finite differences), the dipoles, the Mayer bond orders and the Hirshfeld charges, whose free atoms are spherical, spin-restricted Hartree–Fock ones.", "energies": "Single points on those structures in def2-TZVPD, with no counterpoise correction. ωB97M-V is the main method, and each molecule has the spin that is lowest in it. Open shells are unrestricted, and so is a singlet saddle, pair's complex or molecule with a partly filled d shell, where ωB97X-D3(BJ) finds that lower. Those states were tested for stability only in that functional, from which the others start. The d⁰ molecules of Cr, Ru and Os were tested too, unless a doubt says otherwise, but are taken as open shells only where all four functionals prefer that by 8 kJ/mol or more, since exact exchange favours it. Other singlet molecules are restricted and untested. r²SCAN has no exact exchange, and usually puts barriers too low. Spin–orbit coupling is left out, but for the levels of free O, OH and halogen atoms, which are from separate first-order PBE0 runs in our DFT code.", "CCSD(T)": "On restricted Hartree–Fock orbitals with a frozen core, in def2-TZVPP, plus MP2's change on going to def2-QZVPP. It isn't extrapolated to a complete basis. Transition metals' outer s and p shells, and the d shells of Ga to Br and In to I, are correlated in these valence bases with no counterpoise correction, which overbinds their saddles and complexes (by up to 26 kJ/mol, or 39%, in a few tests in MP2).", "thermal_terms": "Ideal gases at 1 bar, of rigid rotors with unscaled harmonic vibrations, each in one conformer. The entropy of modes under about 100 cm⁻¹ is damped by Grimme's formula. All the methods share these terms.", "rates": "Transition-state theory from the free reactants over each saddle, with Eckart's tunnelling. That is in series with their meeting, as hard spheres 5 Å across, and with the products' parting, by detailed balance with such a meeting (or for a single product, with its falling apart at kT/h). They're forward rates, in the limit of high pressure, with any complex in a steady state. An error of 10 kJ/mol changes one eightfold at 300 °C. The shared entropies' error can be tenfold too, and isn't in the spread."}, "known_errors": ["Against measurements on small molecules, ωB97M-V missed three of our five marks. Its reaction enthalpies are off by 7 kJ/mol on average (8%) in 27 cases with no transition metal, which passed, and by 20 (24%) in 14 with one, which missed. Its 16 rates of abstraction are off threefold on average, which passed. Its 12 other rates are off twentyfold, and their changes between like cases by 106%, which missed. The worst are its only two of transition metals: Ti(NMe2)4 with NH3 is ten million times too slow, for no known reason, and Fe(CO)4 with H2, which changes spin, 20,000 times too fast. Its 20 activation energies are off by 7 kJ/mol (42%), which missed. In that order CCSD(T), which lacks that Ti case, is off by 6%, 16%, elevenfold, eightfold and 21%. Four more cases have no calculated rate. Nearly all the rates are of silanes and germanes, and none is of Mo, W, Ru, Rh or Ir, nor of an exchange between centres, a silylation, an addition to an oxo or a transfer of O.", "In 47 random cases with a rate, most of them small, a separate search from other random starts gave one over ten times higher in 1 (2%), by 300,000 times, and over ten times lower in 2.", "DFT refines only the potential's lowest saddle for a stage, unless that fails. "], "molecules": {"Rh(MeCp)": {"spin": "triplet", "other_spins_over_it_kJ_mol": {"singlet, as one determinant that mixes spins (⟨S²⟩ is 1.00 in ωB97M-V), so the pure spin's gap can be twice this": {"ωB97M-V": 26.9, "PW6B95-D3(BJ)": 24.5, "PBE0-D3(BJ)": 25.5, "r²SCAN-D4": 23.5}}, "charges_e": ["Rh +0.23"], "dipole_D": 1.52, "symmetry_number": 1}, "H2": {"spin": "singlet", "reacting_bonds": ["H–H 0.76 Å, order 1.00"], "dipole_D": 0.0, "symmetry_number": 2}, "RhH2(MeCp)": {"spin": "singlet", "reacting_bonds": ["Rh–H 1.56 Å, order 0.89"], "charges_e": ["Rh +0.24"], "dipole_D": 2.44, "symmetry_number": 1}}, "the_parted_bond_in_the_product": "H–H 1.84 Å, order 0.05", "reaction_enthalpy_at_298_K_kJ_mol": {"ωB97M-V": -114.7, "PW6B95-D3(BJ)": -110.5, "PBE0-D3(BJ)": -123.5, "r²SCAN-D4": -153.9, "CCSD(T)": -141.6, "range": "43.4 kJ/mol, 34% of their mean size", "signs": "agree"}, "of_which_zero_point_kJ_mol": 17.4, "reaction_entropy_at_298_K_J_mol_K": -135.7, "ωB97M-V_reaction_free_energy_at_1_bar_kJ_mol": {"100 °C": -64.0, "200 °C": -50.1, "300 °C": -36.2, "400 °C": -22.2}, "paths": [{"whole_spin": "singlet", "tries": 72, "path": "The lowest found. A lower one may exist.", "stages": [{"no_barrier": "On the potential the free reactants can fall together into the product with no barrier. ωB97X-D3(BJ) single points at 26 places on that approach, from +47 to -121 kJ/mol over those molecules in their lowest spins, show none over 4 kJ/mol, though one between two of them wouldn't show, and that functional and basis tend to bind more than ωB97M-V does."}]}, {"whole_spin": "triplet", "tries": 288, "path": "The lowest found, which DFT didn't confirm whole, so it has no rate. A lower one may exist.", "stages": [{"no_saddle_in_DFT": "The potential has one between the reactants' complex and an intermediate with both the old and the new bonds. DFT converged one from it, but its descents didn't reach those minima.", "electronic_energy_of_the_potentials_saddle_over_the_free_reactants_kJ_mol": {"ωB97M-V": -3.2, "PW6B95-D3(BJ)": -4.8, "PBE0-D3(BJ)": -2.3, "r²SCAN-D4": -1.0, "range": "3.8 kJ/mol, of values near zero", "signs": "too near zero to tell"}}, {"no_saddle_in_DFT": "The potential has one between an intermediate with both the old and the new bonds and the product. DFT converged one from it, but its descents didn't reach those minima.", "electronic_energy_of_the_potentials_saddle_over_the_free_reactants_kJ_mol": {"ωB97M-V": -46.0, "PW6B95-D3(BJ)": -45.4, "PBE0-D3(BJ)": -62.6, "r²SCAN-D4": -94.3, "range": "48.9 kJ/mol, 79% of their mean size", "signs": "agree"}}], "lowest_complexes_found": [{"what": "an intermediate with both the old and the new bonds", "enthalpy_over_the_free_reactants_at_298_K_kJ_mol": {"ωB97M-V": -70.3, "PW6B95-D3(BJ)": -68.9, "PBE0-D3(BJ)": -82.6, "r²SCAN-D4": -100.9, "range": "32.0 kJ/mol, 40% of their mean size", "signs": "agree"}, "entropy_at_298_K_J_mol_K": -98.2, "parting": ["H–H 0.87 Å, order 0.63"], "forming": ["Rh–H 1.72 Å, order 0.38", "Rh–H 1.72 Å, order 0.38"], "charge_on_the_first_reactants_atoms_e": 0.01, "spin_on_them": 1.93}]}], "rates": {"whole_spin": "singlet", "no_saddle": "The methods enter only by the reaction's free energy, so their agreement says nothing of the rate's error.", "°C": [100, 200, 300, 400], "log10_rate_constant_cm3_per_molecule_and_s": {"hard spheres": [-8.8, -8.8, -8.7, -8.7]}, "ωB97M-V_log10_chance_per_collision": [0.0, 0.0, 0.0, 0.0], "ωB97M-V_limited_at_300_°C_by": "the reactants' meeting, so this is only a ceiling, and the need to line up can make the real rate far lower"}, "doubts": ["A single product has to lose its energy in collisions, so at a reactor's low pressure the rate can be far lower, or the product may fall apart in another way.", "Some of these results are doubtful; see the notes after them."], "notes_on_the_results": {"doubts": ["The rate is the singlet path's, which the reactants in their lowest spins can reach only by a change of spin. That crossing wasn't calculated, and can make it far slower."]}, "run_times": ["search over shapes, conformers and spins, with the learned potential OrbMol-v2, 3 runs (2 to 16 atoms): 12 to 73 s each on 4 vCPUs (AMD EPYC, Intel Xeon).", "ωB97X-D3(BJ) relaxations and vibrations, and single points in four functionals, in PySCF, 2 runs (14 to 16 atoms): 1,414 to 2,035 s each on 8 vCPUs (AMD EPYC).", "ωB97X-D3(BJ) relaxations and vibrations, and single points in four functionals, in PySCF (2 atoms): 8 s on 4 vCPUs (AMD EPYC).", "search for a reaction's path, with the learned potential OrbMol-v2, 3 runs (16 atoms): 290 to 1,461 s each on 16 vCPUs (AMD EPYC).", "ωB97X-D3(BJ) single points along a path, in PySCF (16 atoms): 647 s on 8 vCPUs (AMD EPYC).", "ωB97X-D3(BJ) saddle search and vibrations, and single points in four functionals, in PySCF, 2 runs (16 atoms): 3,145 to 5,912 s each on 8 vCPUs (AMD EPYC).", "ωB97X-D3(BJ) relaxation of a complex, its vibrations, and single points in four functionals, in PySCF (16 atoms): 1,295 s on 8 vCPUs (AMD EPYC).", "CCSD(T) in a triple-zeta basis, and MP2 in that and a quadruple-zeta one, in PySCF (14 atoms): 9,643 s on 32 vCPUs (AMD EPYC).", "CCSD(T) in a triple-zeta basis, and MP2 in that and a quadruple-zeta one, in PySCF (2 atoms): 4 s on 4 vCPUs (AMD EPYC).", "CCSD(T) in a triple-zeta basis, and MP2 in that and a quadruple-zeta one, in PySCF (16 atoms): 3,347 s on 16 vCPUs (AMD EPYC)."]}